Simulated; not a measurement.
{"property": "binding of a point defect to a dislocation", "host": "Al", "host_structure": "fcc", "dislocation": "1/2⟨110⟩ 60° dislocation", "burgers_vector": "1/2⟨110⟩, 2.84 Å long", "line": "⟨110⟩", "glide_plane": "{111}", "defect": "Rh in place of Al", "series": ["Substitutes for Al, and its vacancy, at the 1/2⟨110⟩ 60° dislocation in Al, by defect", "Rh in place of Al at the dislocations of Al, by dislocation", "Substitutional Rh at the 1/2⟨110⟩ 60° dislocation in fcc elements, by host"], "definition": "The defect's energy in the perfect crystal less that at its best place found at the core, each over the same cell without it, so that a positive value means attraction. The defect is defined by the atoms added and removed, and may take any shape.", "cell": "A periodic cell of 630 atoms, 8.5 Å long along the line, has two straight dislocations of opposite sign. Each lies 24 Å from the nearest other, and the cell was strained to cancel its mean normal stresses across the line, which leaves shear stresses of up to 0.4 GPa. Like dislocations repeat every 43 Å on a glide plane, which makes a split or spread core narrower than a lone one. One dislocation takes the defect.", "method": "Plane-wave PAW DFT in our DFT code, at 0 K, with no vibrations or spin–orbit coupling. Every run has a cutoff of 330 eV (the middle of its fade, and below the program's default for many elements) and Gaussian smearing of 0.25 eV. PBEsol relaxed the structures, at its own lattice. The values in r²SCAN and RPBE are single points on those, scaled to each one's own volume. Each supercell's energy follows our DFT code's search for lower electronic states, magnetic ones included. The reference is a perfect supercell of 243 atoms with the same length along the line. Forces are under 0.02 eV/Å, with the atoms over 11 Å across the line from the defect held, on a 1×1×2 k-mesh that is shifted by a quarter step. Half-shifted meshes of 2×2×7 and 3×3×7 in the two cells, run from the same moments with no new search, change PBEsol's binding by +0.10 eV, which is added to each method's value. They also decide between places within 0.08 eV.", "search": "At the core the learned potential PET-MAD made 39 relaxations, from unlike sites and from random leaps. DFT relaxed 5 structures: the lowest of those and some sites picked for their strain or bonding. The perfect crystal was searched likewise, with 1 in DFT.", "known_errors": "This kind of calculation narrowly missed its check against measurements. r²SCAN gave 9 of 13 bindings within a factor of 1.5 (median error 18%), while H in Al, N in Fe, O in Ta and Ag in Al were 36 to 70% too weak. Differences between like cases had 13 of 16 signs right, but a median error of 53%, where 50% was allowed. That covers only the hosts Al, Fe, Ni, Cu, Ag, Ta and W. In a test with embedded-atom potentials, this cell bound a vacancy 15% more strongly in Al and 26% more strongly in Cu than a cell over twice as wide. In 5 DFT repeats, a line at least half as long again changed the binding by 0.015 eV (3%) on average. In 11 random cases, a search twice as wide and from another seed changed none by over 0.03 eV (3%). On nine bindings in Al, Cu, Mo and W, eight of them in smaller cells, r²SCAN in VASP differed by 0.012 eV (2%) on average, and by at most 0.035 eV (9%). On 27 in Al, Nb and Ta it differed by 0.029 eV (4%) on average, and most for Fe, whose moments differed too: by 0.12 eV (14%) in Ta, and by 0.23 eV in Nb, where our DFT code found no binding. In 58 tests of r²SCAN, PBEsol and RPBE on small cells, these settings gave forces within 0.5% of those at 600 eV with the default cores.", "binding_energy_eV": {"PBEsol": 0.27, "r²SCAN": 0.24, "RPBE": 0.25}, "agreement": "All find attraction. They span 0.03 eV, or 12% of their mean size.", "by_place": {"about": "PBEsol's binding at each unlike place that it relaxed, on the relaxations' mesh, plus the finer meshes' change of the best place's binding. So the other rows can be 0.1 eV off.", "columns": ["x from the core's middle (Å)", "y", "the clean site's volume (% over the crystal's)", "nearest atoms", "binding (eV)"], "rows": [[-2.6, -1.1, -2.3, "11 Al at 2.62–2.83 Å", 0.27], [-0.2, -1.2, -1.8, "11 Al at 2.61–2.86 Å", 0.2], [-1.9, -3.4, -2.6, "12 Al at 2.69–2.91 Å", 0.06], [6.2, -12.6, -0.1, "12 Al at 2.73–2.80 Å", 0.03, "between the dislocations"], [-3.2, 1.4, 8.2, "10 Al at 2.56–2.82 Å", -0.18]]}, "structures_in_PBEsol": {"about": "Of the main states. Atoms are given in Å from the guest, with z along the line, and at the core y normal to {111}. The crystal's nearest neighbours are 2.84 Å apart. A Löwdin charge depends on its basis, and suits only a comparison of the two places.", "clean_core": {"atoms_unlike_the_crystal's_by_common_neighbour_analysis_in_2.84_ang_of_line": {"hcp": 4, "other": 4}}, "at_the_core": {"ang_from_the_core's_middle": 2.9, "side": "the extra half-plane's (compressed)", "clean_site's_Voronoi_volume_percent_over_the_crystal's": -2.3, "nearest_atoms": "11 Al at 2.62–2.83 Å", "ang_off_its_site": 0.13, "host_atoms_that_moved_over_0.3_bonds": 0, "Lowdin_charge_e": 0.3, "moment_added_to_the_cell_muB": 0.0, "atoms": ["Rh 0.00 0.00 0.00", "Al -2.25 0.29 -1.31", "Al 2.24 0.18 1.36", "Al 2.24 0.17 -1.36", "Al -1.61 -2.10 -0.02", "Al -2.24 0.27 1.43", "Al 0.74 -2.20 1.33", "Al 0.03 2.37 -1.26", "Al 0.75 -2.21 -1.45", "Al -0.01 0.06 -2.77", "Al 0.04 2.37 1.48", "Al 0.00 0.04 2.83", "Al -2.71 2.65 0.14", "Al 3.15 -2.25 -0.12", "Al 2.92 2.54 0.16", "Al -1.65 -2.19 2.83", "Al -1.65 -2.19 -2.88"]}, "in_the_perfect_crystal": {"nearest_atoms": "12 Al at 2.77–2.78 Å", "ang_off_its_site": 0.0, "host_atoms_that_moved_over_0.3_bonds": 0, "Lowdin_charge_e": 0.32, "moment_added_to_the_cell_muB": 0.0, "atoms": ["Rh 0.00 0.00 0.00", "Al 0.79 -2.26 1.39", "Al 2.39 0.00 -1.38", "Al -0.80 2.26 -1.39", "Al 0.79 -2.26 -1.39", "Al -2.40 0.00 1.39", "Al -1.60 -2.26 0.00", "Al 1.60 2.26 0.00", "Al -0.80 2.26 1.39", "Al 2.40 0.00 1.39", "Al -2.40 0.00 -1.39", "Al 0.00 0.00 -2.78", "Al 0.00 0.00 2.78", "Al 1.65 2.33 -2.85", "Al -1.65 -2.33 2.85", "Al -1.65 -2.33 -2.85", "Al 1.65 2.33 2.86", "Al 3.30 -2.33 0.00", "Al -3.30 2.33 0.00"]}}, "run_times": ["PBEsol relaxation of the host alone in the dipole's cell, with a search for lower electronic states, in our DFT code (630 atoms): 513 s on 32 vCPUs (AMD EPYC).", "a search of a defect's sites and shapes, with the learned potential PET-MAD, 2 runs (243 to 630 atoms): 81 to 115 s each on 16 vCPUs (Intel Xeon).", "PBEsol relaxation of the defect in the dipole's cell, with a search for lower electronic states, in our DFT code, 5 runs (630 atoms): 36 to 38 s each on one H100.", "PBEsol single point of the host alone in the dipole's cell, on a finer mesh, in our DFT code (630 atoms): 22 s on one H100.", "PBEsol single point of the defect in the dipole's cell, on a finer mesh, in our DFT code, 2 runs (630 atoms): 26 s each on one H100.", "r²SCAN single point of the defect in the dipole's cell, with a search for lower electronic states, in our DFT code (630 atoms): 44 s on one H100.", "r²SCAN single point of the host alone in the dipole's cell, with a search for lower electronic states, in our DFT code (630 atoms): 591 s on 32 vCPUs (AMD EPYC).", "RPBE single point of the defect in the dipole's cell, with a search for lower electronic states, in our DFT code (630 atoms): 29 s on one H100.", "RPBE single point of the host alone in the dipole's cell, with a search for lower electronic states, in our DFT code (630 atoms): 409 s on 32 vCPUs (AMD EPYC).", "PBEsol relaxation of the host alone in the perfect supercell, with a search for lower electronic states, in our DFT code (243 atoms): 136 s on 8 vCPUs (AMD EPYC).", "PBEsol relaxation of the defect in the perfect supercell, with a search for lower electronic states, in our DFT code (243 atoms): 13 s on one H100.", "PBEsol single point of the host alone in the perfect supercell, on a finer mesh, in our DFT code (243 atoms): 67 s on 32 vCPUs (AMD EPYC).", "PBEsol single point of the defect in the perfect supercell, on a finer mesh, in our DFT code (243 atoms): 13 s on one H100.", "r²SCAN single point of the defect in the perfect supercell, with a search for lower electronic states, in our DFT code (243 atoms): 12 s on one H100.", "r²SCAN single point of the host alone in the perfect supercell, with a search for lower electronic states, in our DFT code (243 atoms): 176 s on 8 vCPUs (AMD EPYC).", "RPBE single point of the defect in the perfect supercell, with a search for lower electronic states, in our DFT code (243 atoms): 10 s on one H100.", "RPBE single point of the host alone in the perfect supercell, with a search for lower electronic states, in our DFT code (243 atoms): 156 s on 8 vCPUs (AMD EPYC)."]}